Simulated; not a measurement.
{"formula": "Sc2W4Si5", "space_group": "Ibam", "property": "plasma frequency and Fermi velocity", "method": {"name": "r²SCAN", "program": "The DFT code and BoltzTraP2 26.3.1", "known_error": "In our tests on 28 metals, its plasma frequencies missed the measured ones by 13% in the median and were mostly too high, most of all in the magnets Fe and FeSn, at 1.7 and 2.6 times the measured."}, "notes": ["BoltzTraP2 interpolated the bands from 290 irreducible k-points. The sums over the Fermi surface are at 300 K, without spin–orbit coupling. The plasma frequency is Drude's, unscreened. All electrons are taken to have one mean free path λ, which isn't calculated. Correlations that make electrons heavier are left out."], "values": {"plasma_frequency_eV": 2.46, "rms_fermi_velocity_1e5_m_per_s": 2.89, "resistivity_times_mean_free_path_1e-16_ohm_m2": 25.8, "lowest_plasma_frequency_eV": 1.92, "highest_plasma_frequency_eV": 3.07, "resistivity_times_mean_free_path_along_best_axis_1e-16_ohm_m2": 17.8, "resistivity_times_mean_free_path_along_worst_axis_1e-16_ohm_m2": 38.7}, "structure": {"cell": {"a": 7.809, "b": 16.652, "c": 5.131}, "sites": [["Sc", "8j", 0.119, 0.1429, 0], ["W", "8g", 0, 0.3096, 0.25], ["W", "8j", 0.2468, 0.4378, 0], ["Si", "4a", 0, 0, 0.25], ["Si", "8j", 0.0798, 0.5623, 0], ["Si", "8j", 0.2039, 0.7893, 0]], "relaxed_in": "r²SCAN", "starting_structure": "a guess, made by putting other elements into another crystal's structure, and relaxing or resizing it with learned potentials"}, "ground_state": {"method": "r²SCAN", "program": "dft", "energy_above_hull_meV_per_atom": 37, "magnetic_order": "none"}, "notes_on_the_results": {"notes": ["The plasma frequency is 3.07 eV along c, 2.23 along a and 1.92 along b, with a root mean square of 2.46. On their own k-mesh, these sums have 0.42 states per eV and atom at the Fermi level.", "The resistivity times λ is 17.8 × 10⁻¹⁶ Ω m² along c, 29.2 along a and 38.7 along b, with a harmonic mean of 25.8."]}, "run_times": {"this_property": ["r²SCAN single point with band energies, 5 runs (22 atoms, 135 k-points): from 15 s (bands at 48 k-points) to 53 s (bands at 320 k-points) on 16 vCPUs (AMD EPYC), summing to 2.7 min.", "BoltzTraP2, band interpolation and Boltzmann transport, 3 runs (22 atoms, 9 bands): from 2 s (48 irreducible k-points) to 3 s (290 irreducible k-points) on 4 vCPUs (AMD EPYC), summing to 8 s.", "Together these used 44 vCPU-minutes."]}}